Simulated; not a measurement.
{"series": "Wet etching by NH₂O⁻, with 3 further water molecules: Si–OSiH₃, with OSiH₃ or CH₃ on the centre", "what_changes": "the number of CH₃ groups on the centre", "about": "These values are gathered from the members' own records, and the series may have further members that aren't given here. A pair of members is compared in the methods that have both. The methods disagree on it if two put it in opposite orders, each by more than any stated margin, and it's otherwise too close to tell if one is within that margin. Signs are counted likewise. A percentage is null where the mean size is within the margin. Agreement between methods doesn't show that they're right.", "quantities": [{"quantity": "the free-energy barrier at 25 °C, in kJ/mol, as the largest rise from the separate reactants, their complex or an intermediate", "methods_and_checks": ["Each cluster is a free molecule, whose name gives the bond that breaks after a dash, or as atoms 1 and 2 of its SMILES, and one step's rate isn't a film's etch rate. The functionals' values are def2-TZVPD single points by PySCF 2.15.1, in SMD water unless another continuum is named, on B3LYP-D4's structures, which a learned potential proposed, and with B3LYP-D4's vibrations. Any CCSD(T) is Psi4 1.11's DLPNO, with MP2's correction to the basis limit and ωB97M-V's solvation. The separate reactants are the cluster alone, and the etchant with its waters, each at 1 mol/L but for water, which is pure. Every method's barrier is along the path whose top is the lowest found by ωB97M-V, though it may start from a minimum beside that path, and every method's highest free energy is on that same path, which needn't be the lowest by the other methods. These calculations missed their check against measurements. ωB97M-V's barriers are 13 kJ/mol (17%) off on average for molecules in water, and order 49 of 53 clearly different pairs rightly, but its differences are about as far off as the measured ones are large. Against films' etch rates it's 27 kJ/mol (30%) off for Si, Ge and their compounds, and 44 (54%) too low for metals' oxides. It orders only 24 of 35 clear pairs of films rightly, and wrongly makes nitride faster than silica in dilute HF, and Ge slower than Si in H₂O₂."], "members": [{"member": "Si(OSiH₃)₂(CH₃)–OSiH₃", "note": "Associative.", "ωB97M-V": 50.9, "PBE0-D3(BJ)": 63.6, "r²SCAN-D4": 54.2, "LC-ωPBE-D3(BJ)": 60.1, "ωB97M-V in C-PCM": 57.6}, {"member": "Si(CH₃)₃–OSiH₃", "note": "Associative.", "ωB97M-V": 61.9, "PBE0-D3(BJ)": 71.3, "r²SCAN-D4": 66.3, "LC-ωPBE-D3(BJ)": 72.5, "ωB97M-V in C-PCM": 63.7}], "agreement": {"margin": 4.0, "all methods": {"on_each_member's_sign": {"agree": 2, "disagree": 0}, "on_each_pair's_order": {"agree": 1, "disagree": 0}}, "PBE0-D3(BJ) against ωB97M-V": {"on_each_member's_sign": {"agree": 2, "disagree": 0}, "on_each_pair's_order": {"agree": 1, "disagree": 0}, "mean_difference": 11.1, "mean_absolute_difference_as_percent_of_the_mean_size": 19.6, "mean_absolute_difference_in_changes_between_members_as_percent_of_their_mean_size": 30.0}, "r²SCAN-D4 against ωB97M-V": {"on_each_member's_sign": {"agree": 2, "disagree": 0}, "on_each_pair's_order": {"agree": 1, "disagree": 0}, "mean_difference": 3.85, "mean_absolute_difference_as_percent_of_the_mean_size": 6.8, "mean_absolute_difference_in_changes_between_members_as_percent_of_their_mean_size": 10.0}, "LC-ωPBE-D3(BJ) against ωB97M-V": {"on_each_member's_sign": {"agree": 2, "disagree": 0}, "on_each_pair's_order": {"agree": 1, "disagree": 0}, "mean_difference": 9.9, "mean_absolute_difference_as_percent_of_the_mean_size": 17.6, "mean_absolute_difference_in_changes_between_members_as_percent_of_their_mean_size": 12.7}, "ωB97M-V in C-PCM against ωB97M-V": {"on_each_member's_sign": {"agree": 2, "disagree": 0}, "on_each_pair's_order": {"agree": 1, "disagree": 0}, "mean_difference": 4.25, "mean_absolute_difference_as_percent_of_the_mean_size": 7.5, "mean_absolute_difference_in_changes_between_members_as_percent_of_their_mean_size": 44.5}}}, {"quantity": "the path's highest free energy above the separate reactants at 25 °C, in kJ/mol", "methods_and_checks": ["Each cluster is a free molecule, whose name gives the bond that breaks after a dash, or as atoms 1 and 2 of its SMILES, and one step's rate isn't a film's etch rate. The functionals' values are def2-TZVPD single points by PySCF 2.15.1, in SMD water unless another continuum is named, on B3LYP-D4's structures, which a learned potential proposed, and with B3LYP-D4's vibrations. Any CCSD(T) is Psi4 1.11's DLPNO, with MP2's correction to the basis limit and ωB97M-V's solvation. The separate reactants are the cluster alone, and the etchant with its waters, each at 1 mol/L but for water, which is pure. Every method's barrier is along the path whose top is the lowest found by ωB97M-V, though it may start from a minimum beside that path, and every method's highest free energy is on that same path, which needn't be the lowest by the other methods. These calculations missed their check against measurements. ωB97M-V's barriers are 13 kJ/mol (17%) off on average for molecules in water, and order 49 of 53 clearly different pairs rightly, but its differences are about as far off as the measured ones are large. Against films' etch rates it's 27 kJ/mol (30%) off for Si, Ge and their compounds, and 44 (54%) too low for metals' oxides. It orders only 24 of 35 clear pairs of films rightly, and wrongly makes nitride faster than silica in dilute HF, and Ge slower than Si in H₂O₂."], "members": [{"member": "Si(OSiH₃)₂(CH₃)–OSiH₃", "ωB97M-V": 50.9, "PBE0-D3(BJ)": 63.6, "r²SCAN-D4": 54.2, "LC-ωPBE-D3(BJ)": 60.1, "ωB97M-V in C-PCM": 57.6}, {"member": "Si(CH₃)₃–OSiH₃", "ωB97M-V": 61.9, "PBE0-D3(BJ)": 71.3, "r²SCAN-D4": 66.3, "LC-ωPBE-D3(BJ)": 72.5, "ωB97M-V in C-PCM": 63.7}], "agreement": {"margin": 4.0, "all methods": {"on_each_member's_sign": {"agree": 2, "disagree": 0}, "on_each_pair's_order": {"agree": 1, "disagree": 0}}, "PBE0-D3(BJ) against ωB97M-V": {"on_each_member's_sign": {"agree": 2, "disagree": 0}, "on_each_pair's_order": {"agree": 1, "disagree": 0}, "mean_difference": 11.1, "mean_absolute_difference_as_percent_of_the_mean_size": 19.6, "mean_absolute_difference_in_changes_between_members_as_percent_of_their_mean_size": 30.0}, "r²SCAN-D4 against ωB97M-V": {"on_each_member's_sign": {"agree": 2, "disagree": 0}, "on_each_pair's_order": {"agree": 1, "disagree": 0}, "mean_difference": 3.85, "mean_absolute_difference_as_percent_of_the_mean_size": 6.8, "mean_absolute_difference_in_changes_between_members_as_percent_of_their_mean_size": 10.0}, "LC-ωPBE-D3(BJ) against ωB97M-V": {"on_each_member's_sign": {"agree": 2, "disagree": 0}, "on_each_pair's_order": {"agree": 1, "disagree": 0}, "mean_difference": 9.9, "mean_absolute_difference_as_percent_of_the_mean_size": 17.6, "mean_absolute_difference_in_changes_between_members_as_percent_of_their_mean_size": 12.7}, "ωB97M-V in C-PCM against ωB97M-V": {"on_each_member's_sign": {"agree": 2, "disagree": 0}, "on_each_pair's_order": {"agree": 1, "disagree": 0}, "mean_difference": 4.25, "mean_absolute_difference_as_percent_of_the_mean_size": 7.5, "mean_absolute_difference_in_changes_between_members_as_percent_of_their_mean_size": 44.5}}}]}